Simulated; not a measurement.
{"material": "amorphous Mg₅₂Al₃₅Si₁₃ oxide", "family": "silicate, aluminate and oxynitride glasses", "design": {"Al": 35, "Mg": 52, "Sr": 0, "La": 0, "Y": 0, "Sc": 0, "Ta": 0, "Ti": 0, "nitrogen": 0}, "nominal_atomic_percent": {"Mg": 22.56, "Al": 15.18, "Si": 5.64, "O": 56.62}, "method": "One small cell of this glass, which a learned potential quenched from the melt. r²SCAN in the DFT code relaxed the atoms without spin, in a cell whose volume the potential had set, and HSE06 was run on the result. A gap lies between a cell's highest filled and lowest empty levels at Γ, so tail and defect states count. The formation energy is from the elements' crystals and O₂ and N₂ molecules, with no correction. The quench is many orders of magnitude faster than any real melt's, and the glass has no hydrogen or pores, so a deposited film may be denser or lighter. This composition may crystallise or unmix when it is really melted.", "check_against_measurements": "None of these values has been checked against measurements.", "atoms_in_the_cell": {"Al": 12, "Mg": 18, "O": 44, "Si": 4}, "shows_crystalline_order": false, "formation_energy_ev_per_atom": -2.976, "r2scan_gap_ev": 4.026, "hse06_gap_ev": 5.074, "relaxation": {"converged": true, "steps": 4, "energy_change_ev": -0.035, "largest_force_left_ev_per_angstrom": 0.045}, "structure_from_the_learned_potential": {"cubic_cell_side_angstrom": 9.72, "positions_angstrom": {"Al": [[8.572, 7.177, 3.332], [0.785, 2.979, 4.851], [1.432, 5.841, 4.989], [1.652, 8.049, 2.823], [2.678, 0.999, 2.116], [6.056, 6.895, 1.664], [1.289, 8.4, 7.027], [6.76, 4.966, 7.317], [9.359, 2.096, 2.034], [9.416, 3.434, 7.67], [8.495, 0.39, 7.349], [6.699, 7.808, 8.403]], "Mg": [[3.772, 7.317, 5.434], [4.468, 4.11, 6.119], [1.546, 3.539, 0.553], [3.416, 8.774, 9.117], [3.238, 0.597, 4.965], [8.693, 7.235, 6.058], [6.476, 0.782, 1.906], [0.431, 0.33, 4.594], [8.388, 5.403, 0.47], [9.396, 8.849, 0.366], [5.322, 0.563, 6.848], [7.601, 2.555, 5.197], [7.805, 2.36, 9.573], [4.335, 5.045, 9.646], [3.234, 5.17, 2.93], [2.06, 5.412, 7.601], [1.838, 1.486, 7.721], [6.282, 5.165, 3.967]], "O": [[8.999, 3.551, 1.084], [2.861, 6.457, 8.991], [9.294, 1.737, 8.184], [7.208, 6.663, 7.14], [1.319, 1.873, 1.551], [5.145, 4.689, 7.912], [9.541, 9.135, 6.237], [5.928, 1.867, 0.239], [8.35, 0.883, 1.255], [5.988, 8.551, 2.479], [1.934, 5.25, 1.399], [1.323, 3.727, 8.268], [2.409, 6.892, 3.872], [1.65, 4.27, 4.14], [2.709, 8.787, 6.133], [3.583, 3.221, 0.362], [9.36, 2.002, 3.819], [1.611, 1.643, 5.674], [3.833, 1.659, 3.193], [0.177, 6.72, 0.083], [3.722, 0.562, 0.77], [5.37, 6.819, 4.404], [5.199, 8.654, 8.149], [9.644, 8.233, 2.47], [7.195, 1.14, 6.516], [9.281, 3.551, 5.961], [3.859, 1.444, 8.094], [4.701, 5.854, 1.673], [6.619, 4.269, 5.689], [4.652, 4.089, 3.861], [7.614, 8.194, 4.474], [2.284, 7.948, 1.204], [2.016, 9.652, 3.402], [7.994, 4.21, 8.41], [4.574, 2.139, 5.568], [9.492, 6.319, 4.488], [0.856, 6.691, 6.713], [8.072, 8.927, 8.559], [3.052, 5.51, 5.977], [6.439, 2.083, 3.522], [7.434, 6.083, 2.542], [6.842, 6.803, 0.12], [1.472, 9.268, 8.542], [5.072, 9.274, 4.984]], "Si": [[4.934, 2.493, 3.999], [1.748, 6.568, 0.483], [6.012, 8.289, 4.145], [4.331, 1.859, 9.607]]}}, "structure_relaxed_by_dft": {"cubic_cell_side_angstrom": 9.72, "positions_angstrom": {"Al": [[8.576, 7.16, 3.336], [0.784, 2.978, 4.852], [1.431, 5.833, 4.986], [1.662, 8.036, 2.813], [2.679, 0.989, 2.112], [6.06, 6.897, 1.67], [1.299, 8.392, 7.04], [6.763, 4.968, 7.312], [9.353, 2.098, 2.042], [9.409, 3.427, 7.675], [8.5, 0.394, 7.355], [6.706, 7.814, 8.412]], "Mg": [[3.77, 7.311, 5.433], [4.482, 4.116, 6.121], [1.54, 3.542, 0.552], [3.42, 8.771, 9.109], [3.243, 0.597, 4.976], [8.697, 7.227, 6.063], [6.458, 0.799, 1.91], [0.418, 0.326, 4.597], [8.405, 5.412, 0.457], [9.413, 8.856, 0.354], [5.332, 0.574, 6.857], [7.593, 2.56, 5.195], [7.802, 2.356, 9.581], [4.331, 5.052, 9.643], [3.23, 5.169, 2.917], [2.063, 5.415, 7.603], [1.831, 1.488, 7.721], [6.273, 5.163, 3.962]], "O": [[8.997, 3.549, 1.087], [2.863, 6.462, 8.984], [9.302, 1.734, 8.199], [7.209, 6.669, 7.149], [1.312, 1.867, 1.55], [5.155, 4.688, 7.924], [9.553, 9.136, 6.251], [5.917, 1.86, 0.226], [8.341, 0.882, 1.269], [5.998, 8.559, 2.474], [1.926, 5.257, 1.392], [1.315, 3.729, 8.268], [2.405, 6.879, 3.867], [1.641, 4.266, 4.128], [2.719, 8.786, 6.15], [3.579, 3.226, 0.355], [9.355, 1.996, 3.825], [1.606, 1.637, 5.67], [3.828, 1.661, 3.196], [0.191, 6.73, 0.069], [3.718, 0.561, 0.758], [5.368, 6.823, 4.387], [5.206, 8.663, 8.166], [9.65, 8.211, 2.465], [7.202, 1.145, 6.519], [9.284, 3.544, 5.967], [3.851, 1.448, 8.091], [4.697, 5.868, 1.664], [6.614, 4.274, 5.681], [4.637, 4.09, 3.857], [7.613, 8.186, 4.471], [2.291, 7.946, 1.193], [2.014, 9.64, 3.402], [7.988, 4.204, 8.41], [4.585, 2.148, 5.566], [9.487, 6.301, 4.495], [0.862, 6.69, 6.712], [8.073, 8.94, 8.57], [3.048, 5.501, 5.978], [6.425, 2.102, 3.517], [7.435, 6.076, 2.542], [6.844, 6.805, 0.125], [1.474, 9.272, 8.549], [5.078, 9.274, 4.993]], "Si": [[4.927, 2.504, 4.0], [1.756, 6.569, 0.474], [6.012, 8.29, 4.142], [4.322, 1.863, 9.598]]}}, "run_times": ["a learned potential's quench at 7 K/ps in LAMMPS, 4 melts to a run, 4 runs (399 to 403 atoms): 3,732 to 5,650 s each on 4 vCPUs (AMD EPYC, Intel Xeon).", "a learned potential's quench of 6 small cells in LAMMPS (81 atoms): 307 s on 4 vCPUs (Intel Xeon).", "r²SCAN relaxation, 6 runs (78 to 81 atoms): 10 to 44 s each on 16 vCPUs (AMD EPYC, Intel Xeon).", "r²SCAN single point, 6 runs (78 to 81 atoms): 6 to 17 s each on 16 vCPUs (AMD EPYC, Intel Xeon).", "HSE06 single point, 6 runs (78 to 81 atoms): 13 to 25 s each on 16 vCPUs (AMD EPYC, Intel Xeon)."]}